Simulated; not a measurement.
{"formula": "Tl3BiPo", "space_group": "P2_1/m", "property": "orbital make-up of the electronic states", "method": {"name": "r²SCAN+rVV10, with Löwdin's projections of the states", "program": "our DFT code", "known_error": "In our tests on 61 crystals, our DFT code and VASP agreed within 0.05 eV on a centre and 1 point on a share nine times in ten, but another choice of orbitals often changes a share by 10 to 60% of itself, and typically moves a centre by 0.1 eV, or by 0.3 for an early metal's d and 0.7 for a metal's p."}, "notes": ["Our DFT code projects the states on free atoms' orbitals, made orthogonal by Löwdin's method, and our own script averages over energy, so counts and shares are approximate.", "A shell's centre is the mean energy of the middle 80% of its filled states, over all its element's atoms, and its marks are the means around their 10% and 90% points. Its count includes its share of the bonds, so a formally empty shell has one too.", "Energies are from the Fermi level, and states are counted down to −17 eV. A shell may have gaps between its marks, so its centre is a mean and needn't be a level. Weight in a distant band can pull a mark far out, and the centre too.", "Densities of states are of both spins, and are converged to about 5%, except beside narrow peaks and in dips. Those at the Fermi level are averaged over about 0.1 eV, so beside a steep edge they take in its tail.", "The rest of the states lies in shells that aren't named, such as most elements' outer s, or in no orbital, as between the atoms.", "These states are calculated without spin–orbit coupling, which would split Bi 6p, Po 6p and Tl 6p.", "The remaining notes are on the crystal's structure and ground state.", "Nearly all the compounds of Po from which the hull is built are copies of like elements' compounds, so a missing competing phase is likelier than usual."], "values": {"filled_shells": {"Tl 6s": {"electrons_per_atom": 1.7, "centre_eV": -5.98, "lower_mark_eV": -7.6, "upper_mark_eV": -1.9}, "Tl 6p": {"electrons_per_atom": 1.3, "centre_eV": null, "lower_mark_eV": null, "upper_mark_eV": -1.3}, "Bi 6s": {"electrons_per_atom": 1.8, "centre_eV": -11.03, "lower_mark_eV": -12.8, "upper_mark_eV": -6.9}, "Bi 6p": {"electrons_per_atom": 3.1, "centre_eV": -2.68, "lower_mark_eV": -7.3, "upper_mark_eV": -1.0}, "Po 6p": {"electrons_per_atom": 4.2, "centre_eV": -2.54, "lower_mark_eV": -6.1, "upper_mark_eV": -1.2}}, "states_at_the_fermi_level_per_eV_per_atom": 0.077, "mean_states_per_eV_per_atom_in_ranges_from_the_fermi_level": {"−1.5 to 0 eV": 0.35, "−0.3 to 0 eV": 0.061, "0 to 0.3 eV": 0.41, "0 to 1.5 eV": 0.51}, "shares_at_the_fermi_level_percent": {"Tl 6p": 51, "Bi 6p": 22, "Po 6p": 8, "Tl 6s": 8, "Bi 6s": 5, "the rest": 6}, "states_at_the_fermi_level_per_eV_per_atom_of_its_element": {"Tl 6s": 0.01, "Tl 6p": 0.065, "Bi 6s": 0.02, "Bi 6p": 0.085, "Po 6p": 0.031}}, "structure": {"cell": {"a": 7.142, "b": 4.689, "c": 10.343, "beta": 95.13}, "sites": [["Tl", "2e", -0.0049, 0.25, 0.2307], ["Tl", "2e", 0.2654, 0.25, 0.9351], ["Tl", "2e", 0.5044, 0.25, 0.3642], ["Bi", "2e", 0.1354, 0.25, 0.5416], ["Po", "2e", 0.6827, 0.25, 0.8302]], "relaxed_in": "r²SCAN+rVV10", "starting_structure": "a guess, made by putting other elements into another crystal's structure, with its cell estimated from like compounds, by learned potentials and a fit to DFT's volumes"}, "ground_state": {"method": "r²SCAN+rVV10", "program": "our DFT code", "energy_above_hull_meV_per_atom": 27, "magnetic_order": "none"}, "notes_on_the_results": {"notes": ["Part of Tl 6p lies far down, among the s bands, which pull its lower mark down to −11.5 eV, and can pull its centre too, which comes out at −3.90 eV, so neither is given as a value.", "Within 1.5 eV of the Fermi level the density of states, per eV and atom and averaged over about 0.1 eV, is highest (0.71) at −1.40 eV. Within 1.5 eV of the Fermi level it is lowest (0.045) at −0.10 eV.", "The remaining notes are on the crystal's structure and ground state.", "Spin–orbit coupling takes the ground state's density of states at the Fermi level from 0.08 to 0.18 per eV per atom."]}, "run_times": {"this_property": ["Our DFT code, r²SCAN+rVV10 single point with density of states (10 atoms, 160 k-points, 882-point k-mesh for the density of states): 1.8 min on 16 vCPUs (Intel Xeon)."]}}